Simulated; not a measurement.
{"formula": "PdPt3Zn4", "space_group": "I4/mmm", "property": "plasma frequency and Fermi velocity", "method": {"name": "r²SCAN", "program": "The DFT code and BoltzTraP2 26.3.1", "known_error": "In our tests on 28 metals, its plasma frequencies missed the measured ones by 13% in the median and were mostly too high, most of all in the magnets Fe and FeSn, at 1.7 and 2.6 times the measured."}, "notes": ["BoltzTraP2 interpolated the bands from 525 irreducible k-points. The sums over the Fermi surface are at 300 K, without spin–orbit coupling. The plasma frequency is Drude's, unscreened. All electrons are taken to have one mean free path λ, which isn't calculated. Correlations that make electrons heavier are left out."], "values": {"plasma_frequency_eV": 7.15, "rms_fermi_velocity_1e5_m_per_s": 12.0, "resistivity_times_mean_free_path_1e-16_ohm_m2": 11.8, "lowest_plasma_frequency_eV": 6.2, "highest_plasma_frequency_eV": 8.75, "resistivity_times_mean_free_path_along_best_axis_1e-16_ohm_m2": 8.0, "resistivity_times_mean_free_path_along_worst_axis_1e-16_ohm_m2": 15.5}, "structure": {"cell": {"a": 4.05, "c": 13.739}, "sites": [["Pd", "2a", 0, 0, 0], ["Pt", "2b", 0, 0, 0.5], ["Pt", "4e", 0, 0, 0.2494], ["Zn", "8g", 0, 0.5, 0.1246]], "relaxed_in": "r²SCAN", "starting_structure": "a guess, made by putting other elements into another crystal's structure, and relaxing or resizing it with learned potentials"}, "ground_state": {"method": "r²SCAN", "program": "dft", "energy_above_hull_meV_per_atom": 1, "magnetic_order": "none"}, "notes_on_the_results": {"notes": ["The plasma frequency is 6.20 eV in the ab plane and 8.75 along c, with a root mean square of 7.15. On their own k-mesh, these sums have 0.19 states per eV and atom at the Fermi level.", "The resistivity times λ is 15.5 × 10⁻¹⁶ Ω m² in the ab plane and 8.00 along c, with a harmonic mean of 11.8."]}, "run_times": {"this_property": ["r²SCAN single point with band energies, 2 runs (8 atoms, 400 k-points): 13 s (bands at 87 k-points) and 18 s (bands at 180 k-points) on 4 vCPUs (AMD EPYC).", "r²SCAN single point with band energies, 3 runs (8 atoms, 400 k-points): from 11 s (bands at 525 k-points) to 14 s (bands at 320 k-points) on 16 vCPUs (AMD EPYC), summing to 38 s.", "BoltzTraP2, band interpolation and Boltzmann transport, 3 runs (8 atoms, 6 bands): from 9 s (87 irreducible k-points) to 11 s (525 irreducible k-points) on 4 vCPUs (AMD EPYC), summing to 29 s.", "Together these used 14 vCPU-minutes."]}}